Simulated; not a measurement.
{"series": "Wet etching of Ge(OH)₃–OGe(OH)₃ by H₃PO₄", "what_changes": "the number of explicit waters", "about": "These values are gathered from the members' own records, and the series may have further members that aren't given here. A pair of members is compared in the methods that have both. The methods disagree on it if two put it in opposite orders, each by more than any stated margin, and it's otherwise too close to tell if one is within that margin. Signs are counted likewise. A percentage is null where the mean size is within the margin. Agreement between methods doesn't show that they're right.", "quantities": [{"quantity": "the free-energy barrier at 25 °C, in kJ/mol, as the largest rise from the separate reactants, their complex or an intermediate", "methods_and_checks": ["Each cluster is a free molecule, whose name gives the bond that breaks after a dash, or as atoms 1 and 2 of its SMILES, and one step's rate isn't a film's etch rate. The functionals' values are def2-TZVPD single points by PySCF 2.15.1, in SMD water unless another continuum is named, on B3LYP-D4's structures, which a learned potential proposed, and with B3LYP-D4's vibrations. Any CCSD(T) is Psi4 1.11's DLPNO, with MP2's correction to the basis limit and ωB97M-V's solvation. The separate reactants are the cluster alone, and the etchant with its waters, each at 1 mol/L but for water, which is pure. Every method's barrier is along the path whose top is the lowest found by ωB97M-V, though it may start from a minimum beside that path, and every method's highest free energy is on that same path, which needn't be the lowest by the other methods. These calculations missed their check against measurements. ωB97M-V's barriers are 13 kJ/mol (17%) off on average for molecules in water, and order 49 of 53 clearly different pairs rightly, but its differences are about as far off as the measured ones are large. Against films' etch rates it's 27 kJ/mol (30%) off for Si, Ge and their compounds, and 44 (54%) too low for metals' oxides. It orders only 24 of 35 clear pairs of films rightly, and wrongly makes nitride faster than silica in dilute HF, and Ge slower than Si in H₂O₂."], "members": [{"member": "no further water molecules", "note": "Associative.", "ωB97M-V": 34.3, "PBE0-D3(BJ)": 41.6, "r²SCAN-D4": 35.9, "LC-ωPBE-D3(BJ)": 36.2, "ωB97M-V in C-PCM": 28.3}, {"member": "1 further water molecule", "note": "Associative.", "ωB97M-V": 40.2, "PBE0-D3(BJ)": 46.3, "r²SCAN-D4": 36.7, "LC-ωPBE-D3(BJ)": 40.9, "ωB97M-V in C-PCM": 34.3}, {"member": "2 further water molecules", "note": "Associative.", "ωB97M-V": 39.3, "PBE0-D3(BJ)": 34.3, "r²SCAN-D4": 28.4, "LC-ωPBE-D3(BJ)": 39.4, "ωB97M-V in C-PCM": 38.7}, {"member": "3 further water molecules", "note": "Associative.", "ωB97M-V": 39.0, "PBE0-D3(BJ)": 33.7, "r²SCAN-D4": 24.5, "LC-ωPBE-D3(BJ)": 38.4, "ωB97M-V in C-PCM": 40.3}, {"member": "4 further water molecules", "note": "Associative.", "ωB97M-V": 34.2, "PBE0-D3(BJ)": 29.8, "r²SCAN-D4": 25.8, "LC-ωPBE-D3(BJ)": 35.5, "ωB97M-V in C-PCM": 42.0}, {"member": "6 further water molecules", "note": "Associative. Its record lists a doubt.", "ωB97M-V": 40.5, "PBE0-D3(BJ)": 37.3, "r²SCAN-D4": 32.9, "LC-ωPBE-D3(BJ)": 41.3, "ωB97M-V in C-PCM": 56.8}], "agreement": {"margin": 4.0, "all methods": {"on_each_member's_sign": {"agree": 6, "disagree": 0}, "on_each_pair's_order": {"agree": 1, "disagree": 8, "too_close_to_tell": 6}}, "PBE0-D3(BJ) against ωB97M-V": {"on_each_member's_sign": {"agree": 6, "disagree": 0}, "on_each_pair's_order": {"agree": 4, "disagree": 3, "too_close_to_tell": 8}, "mean_difference": -0.75, "mean_absolute_difference_as_percent_of_the_mean_size": 13.8, "mean_absolute_difference_in_changes_between_members_as_percent_of_their_mean_size": null}, "r²SCAN-D4 against ωB97M-V": {"on_each_member's_sign": {"agree": 6, "disagree": 0}, "on_each_pair's_order": {"agree": 2, "disagree": 2, "too_close_to_tell": 11}, "mean_difference": -7.22, "mean_absolute_difference_as_percent_of_the_mean_size": 20.4, "mean_absolute_difference_in_changes_between_members_as_percent_of_their_mean_size": null}, "LC-ωPBE-D3(BJ) against ωB97M-V": {"on_each_member's_sign": {"agree": 6, "disagree": 0}, "on_each_pair's_order": {"agree": 4, "disagree": 0, "too_close_to_tell": 11}, "mean_difference": 0.7, "mean_absolute_difference_as_percent_of_the_mean_size": 2.4, "mean_absolute_difference_in_changes_between_members_as_percent_of_their_mean_size": null}, "ωB97M-V in C-PCM against ωB97M-V": {"on_each_member's_sign": {"agree": 6, "disagree": 0}, "on_each_pair's_order": {"agree": 5, "disagree": 1, "too_close_to_tell": 9}, "mean_difference": 2.15, "mean_absolute_difference_as_percent_of_the_mean_size": 16.7, "mean_absolute_difference_in_changes_between_members_as_percent_of_their_mean_size": null}}}, {"quantity": "the path's highest free energy above the separate reactants at 25 °C, in kJ/mol", "methods_and_checks": ["Each cluster is a free molecule, whose name gives the bond that breaks after a dash, or as atoms 1 and 2 of its SMILES, and one step's rate isn't a film's etch rate. The functionals' values are def2-TZVPD single points by PySCF 2.15.1, in SMD water unless another continuum is named, on B3LYP-D4's structures, which a learned potential proposed, and with B3LYP-D4's vibrations. Any CCSD(T) is Psi4 1.11's DLPNO, with MP2's correction to the basis limit and ωB97M-V's solvation. The separate reactants are the cluster alone, and the etchant with its waters, each at 1 mol/L but for water, which is pure. Every method's barrier is along the path whose top is the lowest found by ωB97M-V, though it may start from a minimum beside that path, and every method's highest free energy is on that same path, which needn't be the lowest by the other methods. These calculations missed their check against measurements. ωB97M-V's barriers are 13 kJ/mol (17%) off on average for molecules in water, and order 49 of 53 clearly different pairs rightly, but its differences are about as far off as the measured ones are large. Against films' etch rates it's 27 kJ/mol (30%) off for Si, Ge and their compounds, and 44 (54%) too low for metals' oxides. It orders only 24 of 35 clear pairs of films rightly, and wrongly makes nitride faster than silica in dilute HF, and Ge slower than Si in H₂O₂."], "members": [{"member": "no further water molecules", "ωB97M-V": 25.7, "PBE0-D3(BJ)": 24.7, "r²SCAN-D4": 18.9, "LC-ωPBE-D3(BJ)": 25.6, "ωB97M-V in C-PCM": 21.6}, {"member": "1 further water molecule", "ωB97M-V": 32.6, "PBE0-D3(BJ)": 30.4, "r²SCAN-D4": 19.8, "LC-ωPBE-D3(BJ)": 32.7, "ωB97M-V in C-PCM": 27.3}, {"member": "2 further water molecules", "ωB97M-V": 39.3, "PBE0-D3(BJ)": 31.9, "r²SCAN-D4": 23.3, "LC-ωPBE-D3(BJ)": 39.4, "ωB97M-V in C-PCM": 38.7}, {"member": "3 further water molecules", "ωB97M-V": 39.0, "PBE0-D3(BJ)": 30.2, "r²SCAN-D4": 17.6, "LC-ωPBE-D3(BJ)": 38.4, "ωB97M-V in C-PCM": 40.3}, {"member": "4 further water molecules", "ωB97M-V": 34.2, "PBE0-D3(BJ)": 28.1, "r²SCAN-D4": 21.1, "LC-ωPBE-D3(BJ)": 35.5, "ωB97M-V in C-PCM": 42.0}, {"member": "6 further water molecules", "ωB97M-V": 40.5, "PBE0-D3(BJ)": 37.3, "r²SCAN-D4": 32.9, "LC-ωPBE-D3(BJ)": 41.3, "ωB97M-V in C-PCM": 56.8}], "agreement": {"margin": 4.0, "all methods": {"on_each_member's_sign": {"agree": 6, "disagree": 0}, "on_each_pair's_order": {"agree": 4, "disagree": 0, "too_close_to_tell": 11}}, "PBE0-D3(BJ) against ωB97M-V": {"on_each_member's_sign": {"agree": 6, "disagree": 0}, "on_each_pair's_order": {"agree": 6, "disagree": 0, "too_close_to_tell": 9}, "mean_difference": -4.78, "mean_absolute_difference_as_percent_of_the_mean_size": 13.6, "mean_absolute_difference_in_changes_between_members_as_percent_of_their_mean_size": 58.1}, "r²SCAN-D4 against ωB97M-V": {"on_each_member's_sign": {"agree": 6, "disagree": 0}, "on_each_pair's_order": {"agree": 4, "disagree": 0, "too_close_to_tell": 11}, "mean_difference": -13.0, "mean_absolute_difference_as_percent_of_the_mean_size": 36.8, "mean_absolute_difference_in_changes_between_members_as_percent_of_their_mean_size": 99.6}, "LC-ωPBE-D3(BJ) against ωB97M-V": {"on_each_member's_sign": {"agree": 6, "disagree": 0}, "on_each_pair's_order": {"agree": 9, "disagree": 0, "too_close_to_tell": 6}, "mean_difference": 0.267, "mean_absolute_difference_as_percent_of_the_mean_size": 1.4, "mean_absolute_difference_in_changes_between_members_as_percent_of_their_mean_size": 12.3}, "ωB97M-V in C-PCM against ωB97M-V": {"on_each_member's_sign": {"agree": 6, "disagree": 0}, "on_each_pair's_order": {"agree": 9, "disagree": 0, "too_close_to_tell": 6}, "mean_difference": 2.57, "mean_absolute_difference_as_percent_of_the_mean_size": 16.8, "mean_absolute_difference_in_changes_between_members_as_percent_of_their_mean_size": 147.2}}}]}